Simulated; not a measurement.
{"reaction": "Nb((CH3)3CN)(N(CH3)2)3 + Si2H6 → Nb((CH3)3CN)(N(CH3)2)2(SiH3) + SiH3N(CH3)2", "what": "Silylation in the gas: N(CH3)2 on Nb changes places with SiH3 on the Si of Si2H6.", "abbreviations": {"(CH3)3CN": "tert-butylimido, bound by N"}, "about": "One reaction of two uncharged molecules in the gas. The first is a precursor for atomic layer or chemical vapour deposition, a fragment of one or the product of its earlier exchanges, and the other a co-reactant, etchant, by-product or radical that it may meet. Such reactions run where doses overlap, and are only analogues of those on a surface. The reaction was listed by rule, so the same pair may react faster in another way, and its molecules may never have been made. Each is taken as a monomer, though some, such as BH3 and many of Al's, dimerise. Formulas show which atoms are joined, and no multiple bonds.", "method": {"program": "PySCF 2.15.1, in Gaussian basis sets with density fitting. Elements beyond Kr have scalar-relativistic core potentials, and lighter ones no relativity.", "search": "The learned potential OrbMol-v2 searched each molecule's shapes, conformers and spins. It sought the path from random guesses with the bonds half made, and by drawing the free molecules together, and followed each saddle down on both sides. Isomers of one complex are taken to interconvert freely.", "structures": "The lowest few forms of each molecule and the lowest path's saddles were relaxed in ωB97X-D3(BJ), in def2-TZVP with def2-SVP on C and H. So were that path's intermediates, and the reactants' complex and the deepest one where the potential binds them by over 34 kJ/mol, in one whole spin. That functional also gave the harmonic vibrations (by finite differences), the dipoles, the Mayer bond orders and the Hirshfeld charges, whose free atoms are spherical, spin-restricted Hartree–Fock ones.", "energies": "Single points on those structures in def2-TZVPD, with no counterpoise correction. ωB97M-V is the main method, and each molecule has the spin that is lowest in it. Open shells are unrestricted, and so is a singlet saddle, pair's complex or molecule with a partly filled d shell, where ωB97X-D3(BJ) finds that lower. Those states were tested for stability only in that functional, from which the others start. The d⁰ molecules of Cr, Ru and Os were tested too, unless a doubt says otherwise, but are taken as open shells only where all four functionals prefer that by 8 kJ/mol or more, since exact exchange favours it. Other singlet molecules are restricted and untested. r²SCAN has no exact exchange, and usually puts barriers too low. Spin–orbit coupling is left out, but for the levels of free O, OH and halogen atoms, which are from separate first-order PBE0 runs in our DFT code.", "thermal_terms": "Ideal gases at 1 bar, of rigid rotors with unscaled harmonic vibrations, each in one conformer. The entropy of modes under about 100 cm⁻¹ is damped by Grimme's formula. All the methods share these terms.", "rates": "Transition-state theory from the free reactants over each saddle, with Eckart's tunnelling. That is in series with their meeting, as hard spheres 5 Å across, and with the products' parting, by detailed balance with such a meeting (or for a single product, with its falling apart at kT/h). They're forward rates, in the limit of high pressure, with any complex in a steady state. An error of 10 kJ/mol changes one eightfold at 300 °C. The shared entropies' error can be tenfold too, and isn't in the spread."}, "known_errors": ["Against measurements on small molecules, ωB97M-V missed three of our five marks. Its reaction enthalpies are off by 7 kJ/mol on average (8%) in 27 cases with no transition metal, which passed, and by 20 (24%) in 14 with one, which missed. Its 16 rates of abstraction are off threefold on average, which passed. Its 12 other rates are off twentyfold, and their changes between like cases by 106%, which missed. The worst are its only two of transition metals: Ti(NMe2)4 with NH3 is ten million times too slow, for no known reason, and Fe(CO)4 with H2, which changes spin, 20,000 times too fast. Its 20 activation energies are off by 7 kJ/mol (42%), which missed. In that order CCSD(T), which lacks that Ti case, is off by 6%, 16%, elevenfold, eightfold and 21%. Four more cases have no calculated rate. Nearly all the rates are of silanes and germanes, and none is of Mo, W, Ru, Rh or Ir, nor of an exchange between centres, a silylation, an addition to an oxo or a transfer of O.", "In 47 random cases with a rate, most of them small, a separate search from other random starts gave one over ten times higher in 1 (2%), by 300,000 times, and over ten times lower in 2.", "DFT refines only the potential's lowest saddle for a stage, unless that fails. "], "molecules": {"Nb((CH3)3CN)(N(CH3)2)3": {"spin": "singlet", "reacting_bonds": ["Nb–N 2.00 Å, order 0.85"], "charges_e": ["Nb +0.78"], "dipole_D": 0.88, "symmetry_number": 3}, "Si2H6": {"spin": "singlet", "reacting_bonds": ["Si–Si 2.33 Å, order 0.95"], "charges_e": ["Si +0.20"], "dipole_D": 0.0, "symmetry_number": 6}, "Nb((CH3)3CN)(N(CH3)2)2(SiH3)": {"spin": "singlet", "reacting_bonds": ["Nb–Si 2.62 Å, order 0.87"], "charges_e": ["Nb +0.67"], "dipole_D": 3.6, "symmetry_number": 1}, "SiH3N(CH3)2": {"spin": "singlet", "reacting_bonds": ["Si–N 1.72 Å, order 1.11"], "charges_e": ["Si +0.34"], "dipole_D": 1.06, "symmetry_number": 1}}, "reaction_enthalpy_at_298_K_kJ_mol": {"ωB97M-V": 18.4, "PW6B95-D3(BJ)": 24.0, "PBE0-D3(BJ)": 24.6, "r²SCAN-D4": 29.7, "range": "11.3 kJ/mol, 47% of their mean size", "signs": "agree"}, "of_which_zero_point_kJ_mol": 2.8, "reaction_entropy_at_298_K_J_mol_K": 46.1, "ωB97M-V_reaction_free_energy_at_1_bar_kJ_mol": {"100 °C": 1.4, "200 °C": -2.9, "300 °C": -7.0, "400 °C": -11.1}, "paths": [{"whole_spin": "singlet", "tries": 224, "path": "The lowest found. A lower one may exist.", "stages": [{"imaginary_mode_cm-1": "224i", "enthalpy_over_the_free_reactants_at_298_K_kJ_mol": {"ωB97M-V": 46.1, "PW6B95-D3(BJ)": 32.8, "PBE0-D3(BJ)": 38.7, "r²SCAN-D4": 48.7, "range": "15.9 kJ/mol, 38% of their mean size", "signs": "agree"}, "of_which_zero_point_kJ_mol": 13.6, "entropy_at_298_K_J_mol_K": -205.6, "parting": ["Nb–N 2.27 Å, order 0.32", "Si–Si 2.54 Å, order 0.64"], "forming": ["Nb–Si 2.86 Å, order 0.45", "Si–N 1.86 Å, order 0.73"], "other_bonds_between_the_two": ["Nb–Si 2.85 Å, order 0.28", "Nb–H 2.50 Å, order 0.15"], "charge_on_the_first_reactants_atoms_e": 0.2, "structure_Å": "Nb 0.00 0.00 0.00; C -1.00 -2.53 2.82; H -1.07 -3.22 1.97; H -0.97 -3.13 3.75; H -1.90 -1.91 2.84; C 0.26 -1.66 2.70; C 1.51 -2.54 2.67; H 1.58 -3.16 3.58; H 1.49 -3.21 1.79; H 2.42 -1.92 2.61; C 0.34 -0.68 3.88; H -0.55 -0.03 3.92; H 1.23 -0.03 3.78; H 0.41 -1.22 4.84; N 0.16 -0.90 1.48; C -0.06 -2.82 -1.26; H -0.99 -3.41 -1.38; H 0.65 -3.16 -2.04; H 0.38 -3.05 -0.28; N -0.32 -1.40 -1.38; C -0.93 -1.07 -2.65; H -1.19 0.00 -2.70; H -1.85 -1.64 -2.82; H -0.24 -1.28 -3.50; C 2.72 -0.66 -1.55; H 2.08 -0.65 -2.43; H 2.76 -1.69 -1.16; H 3.74 -0.36 -1.85; N 2.20 0.25 -0.52; C 3.14 0.32 0.60; H 3.32 -0.69 1.00; H 4.11 0.75 0.28; H 2.73 0.93 1.42; C -2.23 1.89 -0.80; H -1.54 1.96 -1.66; H -2.37 2.92 -0.42; H -3.21 1.54 -1.19; N -1.72 1.00 0.23; C -2.56 1.03 1.41; H -2.60 2.05 1.84; H -3.60 0.73 1.16; H -2.17 0.34 2.17; Si 1.72 1.90 -1.24; H 0.56 1.35 -2.03; H 2.94 1.94 -2.13; H 1.46 3.39 -1.25; Si 0.68 2.60 0.98; H -0.30 3.64 0.57; H 1.95 3.33 1.32; H 0.25 2.03 2.29"}], "lowest_complexes_found": [{"what": "the products' complex", "enthalpy_over_the_free_reactants_at_298_K_kJ_mol": {"ωB97M-V": -12.6, "PW6B95-D3(BJ)": -9.6, "PBE0-D3(BJ)": -2.2, "r²SCAN-D4": 6.8, "range": "19.4 kJ/mol, of values near zero", "signs": "differ"}, "entropy_at_298_K_J_mol_K": -188.5, "parting": ["Nb–N 2.42 Å, order 0.26", "Si–Si 3.61 Å, order 0.03"], "forming": ["Nb–Si 2.65 Å, order 0.93", "Si–N 1.79 Å, order 0.86"], "charge_on_the_first_reactants_atoms_e": 0.14}]}], "rates": {"°C": [100, 200, 300, 400], "log10_rate_constant_cm3_per_molecule_and_s": {"ωB97M-V": [-23.5, -21.9, -20.9, -20.1], "PW6B95-D3(BJ)": [-21.7, -20.5, -19.7, -19.0], "PBE0-D3(BJ)": [-22.5, -21.1, -20.2, -19.5], "r²SCAN-D4": [-23.9, -22.2, -21.1, -20.3], "range": [2.2, 1.7, 1.4, 1.3]}, "ωB97M-V_log10_chance_per_collision": [-14.0, -12.5, -11.4, -10.7], "ωB97M-V_limited_at_300_°C_by": "a saddle", "ωB97M-V_tunnelling_factor_at_the_highest_saddle": [1.0, 1.0, 1.0, 1.0]}, "run_times": ["search over shapes, conformers and spins, with the learned potential OrbMol-v2, 2 runs (37 to 42 atoms): 135 to 233 s each on 16 vCPUs (AMD EPYC).", "ωB97X-D3(BJ) relaxations and vibrations, and single points in four functionals, in PySCF (42 atoms): 8,097 s on 32 vCPUs (AMD EPYC).", "search over shapes, conformers and spins, with the learned potential OrbMol-v2, 2 runs (8 to 13 atoms): 16 to 20 s each on 4 vCPUs (AMD EPYC, Intel Xeon).", "ωB97X-D3(BJ) relaxations and vibrations, and single points in four functionals, in PySCF, 2 runs (8 to 13 atoms): 60 to 245 s each on 4 vCPUs (AMD EPYC).", "ωB97X-D3(BJ) relaxations and vibrations, and single points in four functionals, in PySCF (37 atoms): 5,886 s on 16 vCPUs (AMD EPYC).", "search for a reaction's path, with the learned potential OrbMol-v2 (50 atoms): 4,509 s on 16 vCPUs (AMD EPYC).", "ωB97X-D3(BJ) saddle search and vibrations, and single points in four functionals, in PySCF (50 atoms): 19,314 s on 32 vCPUs (AMD EPYC).", "ωB97X-D3(BJ) relaxation of a complex, its vibrations, and single points in four functionals, in PySCF (50 atoms): 14,326 s on 32 vCPUs (AMD EPYC).", "search for a reaction's path, with the learned potential OrbMol-v2 (50 atoms): 4,874 s on 32 vCPUs (AMD EPYC)."]}